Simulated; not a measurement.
{"formula": "Ca(OH)I·4H2O", "space_group": "P-1", "property": "Bader charges", "method": {"name": "r²SCAN+rVV10, with Bader's analysis of the density", "program": "our DFT code", "known_error": "In our tests on over 100 crystals, our DFT code's and VASP's mean charges of an element differed by 0.01 e in the median, and by about 0.3 e at most, in perchlorates, where our DFT code's match a calculation with all the electrons."}, "notes": ["Sites are numbered by element in the order of the structure's list, and are given only where an element's atoms differ by 0.05 e or more.", "A Bader charge is not an oxidation state: in a salt it's usually smaller, and in an alloy it also counts how the atoms share the space.", "Our own script averages the atoms' charges, and gives any maximum of the density on a bond between two like atoms of a non-metal or metalloid to those atoms.", "The values leave out spin–orbit coupling.", "The remaining notes are on the crystal's structure and ground state.", "The gap in r²SCAN+rVV10 is typically 20 to 30% too narrow, by our tests.", "With spin–orbit coupling a gap in r²SCAN+rVV10 is usually too narrow, so it needn't be nearer the real one than the gap without."], "values": {"mean_charges_e": {"Ca": 1.67, "O": -1.29, "H": 0.61, "I": -0.71}, "charges_of_unlike_sites_e": {"H1": 0.59, "H2": 0.59, "H3": 0.58, "H4": 0.64, "H5": 0.64, "H6": 0.63, "H7": 0.64, "H8": 0.55, "H9": 0.59}, "mean_basin_volumes_Å3": {"Ca": 12.0, "O": 15.8, "H": 2.1, "I": 50.9}}, "structure": {"cell": {"a": 5.633, "b": 7.471, "c": 8.179, "alpha": 89.8, "beta": 86.31, "gamma": 72.42}, "sites": [["Ca", "2i", 0.1721, 0.2131, 0.4881], ["O", "2i", 0.1205, 0.9308, 0.6425], ["O", "2i", 0.1612, 0.5134, 0.6396], ["O", "2i", 0.1986, 0.6843, 0.322], ["O", "2i", 0.4612, 0.338, 0.3402], ["O", "2i", 0.4564, 0.9199, 0.3508], ["H", "2i", 0.0613, 0.9486, 0.7577], ["H", "2i", 0.1077, 0.5087, 0.7548], ["H", "2i", 0.1453, 0.6983, 0.2098], ["H", "2i", 0.2869, 0.8296, 0.645], ["H", "2i", 0.3029, 0.547, 0.3315], ["H", "2i", 0.311, 0.5582, 0.6444], ["H", "2i", 0.3636, 0.8263, 0.3396], ["H", "2i", 0.4486, 0.312, 0.2252], ["H", "2i", 0.4803, 0.0683, 0.7615], ["I", "2i", 0.1664, 0.2166, 0.0086]], "relaxed_in": "r²SCAN+rVV10", "starting_structure": "a guess, made by putting other elements into another crystal's structure, and relaxing or resizing it with learned potentials"}, "ground_state": {"method": "r²SCAN+rVV10", "program": "our DFT code", "energy_above_hull_meV_per_atom": 0, "magnetic_order": "none"}, "run_times": {"this_property": ["Our DFT code, r²SCAN+rVV10 single point with Bader charges (32 atoms, 140 k-points): 22 s on 16 vCPUs (Intel Xeon)."]}}